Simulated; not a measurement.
{"material": "Fm-3m TiN(100) on P-3m1 CaCd₂Sb₂(10-11)", "family": "metals on semiconductors and insulators", "design": {"substrate": "CaCd2Sb2", "film": "TiN", "fit": 1}, "method": "One abrupt interface between two stoichiometric slabs in vacuum, at 0 K, with the film strained to the substrate. Indices are on the axes of each space group's standard setting. Each crystal was relaxed beforehand in r²SCAN+rVV10 in VASP. The learned potential PET-MAD ranked its faces and endings, and with D3 chose the arrangement, and but for magnetic metals and some other magnets set the film's thinning and inner displacements and each slab's far face, which DFT holds as they are. r²SCAN+rVV10 in our DFT code (PAW, 480 eV, dipole correction) relaxed up to 6 Å on each side of the interface, and the same atoms of each slab alone, for up to three pairs of endings. The values are those of the pair with the highest work of separation less the cost of its two cuts, which is the potential's less what the bare slabs gain in DFT. Band edges are those of the unstrained bulk crystals in HSE06, plus any spin–orbit shift from r²SCAN in VASP, lined up by the atoms' potentials in each slab's middle, and followed to the interface along any field there.", "check_against_measurements": {"summary": "The barriers were compared with published measurements on 249 pairs, whatever face was measured and with a pair's two barriers related by its measured gap, and were 0.45 eV off for electrons and 0.53 for holes (root mean square), with the largest misses on wide gaps. Their differences between two substrates under one metal beat predicting none, though for electrons only narrowly without the gaps of over 5 eV, but those between two metals on one substrate didn't: they were 0.44 eV off against 0.38, though 70% of those measured at 0.2 eV or more had the right sign. The works were compared with those of 62 pairs, mostly from liquid drops on ceramics or glass and then raised by 28% (the median by which the solid metals' calculated surface energies exceed their liquids' measured surface tensions), and were 0.76 J/m² too high on average, most of all on nitrides, SiC and diamond, and their differences were worse than predicting none (1.04 against 0.54 J/m²). The dipole is unchecked. Where two metals' barriers were calculated to differ by 0.65 eV or more, the measured difference was typically a third of that, so a ranking of metals is the calculation's, and may not hold in real contacts. The 25 electron barriers that were calculated at 0.6 eV or less, with 1.5 eV or more for holes, were 0.5 eV too low on average. About a fifth of the library was added after this comparison: most of its magnets, ordered alloys and semimetals, every crystal of over 24 atoms, and those with Pr, Nd or a noble gas. Eleven electron barriers with those metals, seven of them Cr's, were then 0.77 eV off, or 0.43 without Cr on BN, which was 2.2 eV too low. Three more were stopped unfinished.", "properties": {"electron barrier": {"bar": "missed, with an error in a change of substrate of 0.63 eV, against a bar of 0.40 and 1.31 for predicting no change", "least_change_taken_as_resolved": "0.65 eV"}, "hole barrier": {"bar": "missed, with an error in a change of substrate of 0.80 eV, against a bar of 0.40 and 1.71 for predicting no change", "least_change_taken_as_resolved": "0.8 eV"}}, "failed": {"a barrier's change between two metals on one substrate": "an error of 0.44 eV, against a bar of 0.40 and 0.38 for predicting no change", "work of separation": "an error in a change of 1.04 J/m², against a bar of 0.45 and 0.54 for predicting no change"}}, "known_limit": "Against measurements of liquid metals on crystals with a gap, this method's works of separation did worse than predicting no change. They are those of ideal, clean faces, and can be many times the measured ones, above all on diamond, SiC and nitrides.", "warnings": ["Nothing tests how far the two crystals would react in time, or whether this interface could be grown. Other faces, endings or oxygen contents can give very different values."], "caution": "Some of these results are doubtful; see the notes after them.", "substrate": {"formula": "CaCd2Sb2", "space_group": "P-3m1", "lattice_lengths_A": [4.666, 4.666, 7.579], "face": "(10-11)", "cells_in_the_ending": 1, "outer_planes_before_relaxing": "Cd, Sb at 0.7 Å, Ca at 1.1 Å, Sb at 1.4 Å", "on_the_relaxed_bare_face": "each element's outermost atom lies at a depth of 0.0 Å for Cd, 0.0 Å for Sb and 0.6 Å for Ca", "hse06_gap_eV": 0.58, "r2scan_rvv10_gap_without_spin_orbit_coupling_eV": 0.54, "spin_orbit_coupling_included": true, "bare_ionisation_energy_eV": 3.87, "bare_electron_affinity_eV": 3.29}, "film": {"formula": "TiN", "space_group": "Fm-3m", "lattice_lengths_A": [4.233, 4.233, 4.233], "face": "(100)", "cells_in_the_ending": 1, "outer_planes_before_relaxing": "TiN, TiN at 2.1 Å", "on_the_relaxed_bare_face": "each element's outermost atom lies at a depth of 0.0 Å for N and 0.2 Å for Ti", "note": "The lattice lengths are the unstrained crystal's, and the bare levels the strained film's.", "bare_work_function_eV": 2.87}, "fit": "9 cells of TiN(100) on 2 of CaCd₂Sb₂(10-11), with [011] along [2-1-1-3], in 80.1 Å² and 178 atoms; the film is strained by +2.7% and −3.2% in the plane and +0.4% along its normal", "values": {"electron_barrier_eV": 0.17, "hole_barrier_eV": 0.41, "work_of_separation_J_per_m2": 0.65, "shortest_distance_across_A": 2.54, "interface_dipole_eV": -0.59}, "standard_errors": {"electron_barrier_eV": 0.2, "hole_barrier_eV": 0.2, "interface_dipole_eV": 0.2}, "definitions": {"electron_barrier_eV": "The substrate's conduction edge less the Fermi level.", "hole_barrier_eV": "The Fermi level less the substrate's valence edge.", "work_of_separation_J_per_m2": "The energy to part the interface into two relaxed slabs, with the film still strained.", "shortest_distance_across_A": "The shortest distance between an atom of the substrate and one of the film.", "interface_dipole_eV": "How far joining raises the film's levels against the substrate's, from where a common vacuum level puts them.", "standard_errors": "Rough allowances for tied endings, a field in a slab, charge in r²SCAN's bands or a semimetal's gap on the k-mesh. They aren't statistical, and leave out the method's own error."}, "search": ["the learned potential PET-MAD, with D3's dispersion, relaxed 32 placings, and has a work of separation of 0.72 J/m² for this one", "CaCd₂Sb₂ ends, before relaxing and in one cell of its face, in Cd, Sb at 0.7 Å, Ca at 1.1 Å, Sb at 1.4 Å", "TiN ends, before relaxing and in one cell of its face, in TiN, TiN at 2.1 Å"], "other_endings": [], "bonding": "shortest distance across 2.54 Å (N–Cd, the film's atom first); contacts within 1.17 times their covalent radii and 0.7 Å of both atoms' shortest: N–Ca 1.2 per nm² at 2.55 Å, Ti–Cd 5.0 per nm² at 3.10–3.55 Å, Ti–Sb 5.0 per nm² at 3.25–3.42 Å, Ti–Ca 1.2 per nm² at 3.66 Å", "structure": {"cell_A": [[2.333, 8.589, 0.0], [-9.332, 0.0, 0.0], [0.0, 0.0, 50.4]], "symbols": "Cd Sb Ca Sb Cd Cd Sb Ca Sb Cd Cd Sb Ca Sb Cd Cd Sb Ca Sb Cd Cd Sb Ca Sb Cd Cd Sb Ca Sb Cd Cd Sb Ca Sb Cd Cd Sb Ca Sb Cd Cd Sb Ca Sb Cd Cd Sb Ca Sb Cd Cd Sb Ca Sb Cd Cd Sb Ca Sb Cd Cd Sb Ca Sb Cd Cd Sb Ca Sb Cd Ti N Ti N Ti N Ti N Ti N Ti N Ti N Ti N Ti N Ti N Ti N Ti N Ti N Ti N Ti N Ti N Ti N Ti N Ti N Ti N Ti N Ti N Ti N Ti N Ti N Ti N Ti N Ti N Ti N Ti N Ti N Ti N Ti N Ti N Ti N Ti N Ti N Ti N Ti N Ti N Ti N Ti N Ti N Ti N Ti N Ti N Ti N Ti N Ti N Ti N Ti N Ti N Ti N Ti N", "substrate_atoms": 70, "positions_from_the_learned_potential_A": [[-4.67, 2.03, 7.28], [-2.34, 3.58, 7.39], [-4.67, 5.71, 7.97], [-2.34, 7.91, 8.0], [-2.34, 0.67, 9.01], [-2.33, 3.91, 10.24], [-4.67, 5.42, 11.09], [-2.33, 7.67, 11.36], [-2.33, 1.3, 11.75], [-4.67, 2.83, 12.46], [-4.67, 5.83, 13.91], [-2.33, 7.36, 14.63], [-2.33, 0.98, 14.97], [-4.67, 3.2, 15.32], [-2.33, 4.73, 16.03], [-2.33, 7.73, 17.48], [-2.33, 0.67, 18.19], [-4.67, 2.89, 18.54], [-2.33, 5.1, 18.88], [-4.67, 6.63, 19.59], [-2.33, 1.04, 21.05], [-4.67, 2.57, 21.76], [-2.33, 4.79, 22.1], [-4.67, 7.0, 22.45], [-2.33, 8.53, 23.16], [-4.67, 2.94, 24.61], [-2.34, 4.4, 25.33], [-4.73, 6.71, 25.63], [-4.66, 0.27, 26.05], [-2.35, 1.83, 26.77], [-2.36, 5.77, 27.74], [-4.64, 6.4, 29.24], [-4.6, 0.02, 29.63], [-2.22, 2.12, 29.59], [-4.52, 3.63, 29.52], [-0.0, 2.03, 7.28], [-7.0, 3.58, 7.39], [-0.0, 5.71, 7.97], [-7.0, 7.91, 8.0], [-7.0, 0.67, 9.01], [-7.0, 3.91, 10.24], [0.0, 5.42, 11.09], [-7.0, 7.67, 11.36], [-7.0, 1.3, 11.75], [0.0, 2.83, 12.46], [-0.0, 5.83, 13.91], [-7.0, 7.36, 14.63], [-7.0, 0.98, 14.97], [-0.0, 3.2, 15.32], [-7.0, 4.73, 16.03], [-7.0, 7.73, 17.48], [-7.0, 0.67, 18.19], [-0.0, 2.89, 18.54], [-7.0, 5.1, 18.88], [0.0, 6.63, 19.59], [-7.0, 1.04, 21.05], [0.0, 2.57, 21.76], [-7.0, 4.79, 22.1], [-0.0, 7.0, 22.45], [-7.0, 8.53, 23.16], [-0.0, 2.94, 24.61], [-6.99, 4.44, 25.34], [0.05, 6.69, 25.64], [-0.01, 0.33, 25.94], [-6.98, 1.78, 26.73], [-6.98, 5.02, 28.1], [0.0, 6.5, 29.03], [-9.28, 0.02, 28.97], [-7.01, 2.26, 29.53], [-0.06, 3.88, 29.88], [-2.03, 8.46, 42.93], [-2.55, 0.83, 43.12], [-2.55, 0.83, 40.93], [-2.03, 8.46, 40.95], [-2.03, 8.46, 38.84], [-2.55, 0.83, 38.81], [-2.55, 0.83, 36.68], [-2.03, 8.46, 36.7], [-2.02, 8.46, 34.52], [-2.56, 0.83, 34.56], [-2.53, 0.85, 32.5], [-2.05, 8.47, 32.24], [-7.21, 0.83, 42.93], [-5.4, 1.78, 43.12], [-5.4, 1.78, 40.93], [-7.21, 0.83, 40.95], [-7.22, 0.83, 38.84], [-5.4, 1.78, 38.81], [-5.41, 1.79, 36.69], [-7.21, 0.83, 36.74], [-7.2, 0.82, 34.63], [-5.4, 1.78, 34.58], [-5.43, 1.82, 32.57], [-7.23, 0.8, 32.51], [-0.73, 1.78, 42.93], [-8.25, 2.74, 43.12], [-8.25, 2.74, 40.93], [-0.73, 1.78, 40.95], [-0.74, 1.78, 38.84], [-8.25, 2.74, 38.81], [-8.25, 2.74, 36.69], [-0.74, 1.78, 36.73], [-0.75, 1.79, 34.61], [-8.25, 2.73, 34.59], [-8.22, 2.7, 32.58], [-0.7, 1.75, 32.5], [-2.81, 5.6, 42.93], [-0.99, 6.55, 43.12], [-1.0, 6.55, 40.93], [-2.81, 5.6, 40.95], [-2.81, 5.6, 38.84], [-0.99, 6.55, 38.81], [-0.99, 6.55, 36.67], [-2.81, 5.6, 36.72], [-2.79, 5.61, 34.59], [-1.0, 6.55, 34.54], [-0.98, 6.54, 32.5], [-2.8, 5.59, 32.44], [-5.66, 6.55, 42.93], [-3.84, 7.51, 43.12], [-3.85, 7.51, 40.93], [-5.66, 6.55, 40.95], [-5.66, 6.56, 38.84], [-3.84, 7.51, 38.81], [-3.84, 7.51, 36.68], [-5.66, 6.56, 36.74], [-5.65, 6.55, 34.64], [-3.84, 7.5, 34.57], [-3.87, 7.49, 32.56], [-5.68, 6.56, 32.5], [0.82, 7.51, 42.93], [-6.7, 8.46, 43.12], [-6.7, 8.46, 40.93], [0.82, 7.51, 40.95], [0.82, 7.51, 38.84], [-6.7, 8.46, 38.81], [-6.7, 8.47, 36.7], [0.82, 7.51, 36.73], [0.79, 7.52, 34.6], [-6.7, 8.46, 34.62], [-6.69, 8.45, 32.67], [0.85, 7.51, 32.44], [-3.59, 2.74, 42.93], [-1.77, 3.69, 43.12], [-1.77, 3.69, 40.93], [-3.59, 2.74, 40.95], [-3.59, 2.74, 38.84], [-1.77, 3.69, 38.81], [-1.77, 3.69, 36.68], [-3.59, 2.73, 36.73], [-3.59, 2.72, 34.6], [-1.78, 3.69, 34.58], [-1.8, 3.68, 32.57], [-3.62, 2.77, 32.49], [-6.44, 3.69, 42.93], [-4.62, 4.65, 43.12], [-4.62, 4.64, 40.93], [-6.44, 3.69, 40.95], [-6.44, 3.69, 38.84], [-4.62, 4.64, 38.81], [-4.63, 4.65, 36.69], [-6.44, 3.69, 36.74], [-6.44, 3.69, 34.63], [-4.62, 4.65, 34.6], [-4.63, 4.67, 32.61], [-6.44, 3.72, 32.51], [0.04, 4.64, 42.93], [-7.47, 5.6, 43.12], [-7.48, 5.6, 40.93], [0.04, 4.64, 40.95], [0.04, 4.65, 38.84], [-7.47, 5.6, 38.81], [-7.48, 5.6, 36.69], [0.04, 4.64, 36.72], [0.03, 4.64, 34.59], [-7.48, 5.6, 34.6], [-7.47, 5.6, 32.61], [0.05, 4.62, 32.4]], "relaxed_positions_A": [[-4.67, 2.03, 7.28], [-2.34, 3.58, 7.39], [-4.67, 5.71, 7.97], [-2.34, 7.91, 8.0], [-2.34, 0.67, 9.01], [-2.33, 3.91, 10.24], [-4.67, 5.42, 11.09], [-2.33, 7.67, 11.36], [-2.33, 1.3, 11.75], [-4.67, 2.83, 12.46], [-4.67, 5.83, 13.91], [-2.33, 7.36, 14.63], [-2.33, 0.98, 14.97], [-4.67, 3.2, 15.32], [-2.33, 4.73, 16.03], [-2.33, 7.73, 17.48], [-2.33, 0.67, 18.19], [-4.67, 2.89, 18.54], [-2.33, 5.1, 18.88], [-4.67, 6.63, 19.59], [-2.33, 1.04, 21.05], [-4.67, 2.57, 21.76], [-2.33, 4.79, 22.1], [-4.67, 7.0, 22.45], [-2.33, 8.53, 23.16], [-4.67, 2.94, 24.61], [-2.34, 4.45, 25.31], [-4.68, 6.72, 25.68], [-4.65, 0.31, 26.05], [-2.33, 1.86, 26.75], [-2.34, 5.47, 27.92], [-4.64, 6.43, 29.23], [-4.56, 0.02, 29.69], [-2.2, 2.18, 29.57], [-4.55, 3.64, 29.63], [-0.0, 2.03, 7.28], [-7.0, 3.58, 7.39], [-0.0, 5.71, 7.97], [-7.0, 7.91, 8.0], [-7.0, 0.67, 9.01], [-7.0, 3.91, 10.24], [0.0, 5.42, 11.09], [-7.0, 7.67, 11.36], [-7.0, 1.3, 11.75], [0.0, 2.83, 12.46], [0.0, 5.83, 13.91], [-7.0, 7.36, 14.63], [-7.0, 0.98, 14.97], [0.0, 3.2, 15.32], [-7.0, 4.73, 16.03], [-7.0, 7.73, 17.48], [-7.0, 0.67, 18.19], [0.0, 2.89, 18.54], [-7.0, 5.1, 18.88], [0.0, 6.63, 19.59], [-7.0, 1.04, 21.05], [0.0, 2.57, 21.76], [-7.0, 4.79, 22.1], [0.0, 7.0, 22.45], [-7.0, 8.53, 23.16], [0.0, 2.94, 24.61], [-6.99, 4.48, 25.33], [0.02, 6.7, 25.66], [0.0, 0.33, 25.94], [-6.98, 1.82, 26.7], [-6.97, 4.99, 28.15], [0.03, 6.52, 29.01], [-9.3, 0.04, 28.99], [-7.02, 2.23, 29.54], [-0.01, 3.9, 29.95], [-2.04, 8.46, 42.91], [-2.56, 0.83, 43.1], [-2.56, 0.83, 40.91], [-2.04, 8.46, 40.93], [-2.04, 8.46, 38.82], [-2.56, 0.83, 38.79], [-2.56, 0.82, 36.66], [-2.04, 8.47, 36.7], [-2.03, 8.46, 34.55], [-2.57, 0.83, 34.55], [-2.53, 0.84, 32.51], [-2.05, 8.47, 32.23], [-7.22, 0.83, 42.91], [-5.41, 1.78, 43.1], [-5.41, 1.78, 40.91], [-7.22, 0.82, 40.93], [-7.22, 0.83, 38.82], [-5.41, 1.78, 38.79], [-5.41, 1.78, 36.67], [-7.22, 0.83, 36.73], [-7.21, 0.83, 34.62], [-5.41, 1.78, 34.57], [-5.45, 1.84, 32.56], [-7.23, 0.81, 32.49], [-0.74, 1.78, 42.91], [-8.26, 2.74, 43.1], [-8.26, 2.73, 40.91], [-0.74, 1.78, 40.93], [-0.74, 1.78, 38.82], [-8.26, 2.73, 38.79], [-8.26, 2.74, 36.67], [-0.74, 1.78, 36.72], [-0.76, 1.79, 34.61], [-8.26, 2.73, 34.58], [-8.23, 2.69, 32.57], [-0.72, 1.76, 32.49], [-2.82, 5.6, 42.91], [-1.0, 6.55, 43.1], [-1.0, 6.55, 40.91], [-2.82, 5.6, 40.93], [-2.82, 5.6, 38.82], [-1.0, 6.55, 38.79], [-1.01, 6.57, 36.65], [-2.81, 5.59, 36.72], [-2.8, 5.61, 34.6], [-1.0, 6.55, 34.54], [-0.98, 6.54, 32.52], [-2.81, 5.59, 32.44], [-5.67, 6.55, 42.91], [-3.85, 7.51, 43.1], [-3.86, 7.51, 40.91], [-5.67, 6.55, 40.93], [-5.67, 6.55, 38.82], [-3.85, 7.51, 38.79], [-3.84, 7.49, 36.66], [-5.67, 6.56, 36.73], [-5.66, 6.54, 34.64], [-3.85, 7.51, 34.56], [-3.88, 7.49, 32.55], [-5.69, 6.56, 32.48], [0.81, 7.51, 42.91], [-6.71, 8.46, 43.1], [-6.71, 8.46, 40.91], [0.81, 7.51, 40.93], [0.81, 7.51, 38.82], [-6.7, 8.46, 38.79], [-6.7, 8.46, 36.69], [0.81, 7.5, 36.72], [0.78, 7.54, 34.61], [-6.71, 8.46, 34.59], [-6.7, 8.45, 32.64], [0.83, 7.51, 32.44], [-3.59, 2.73, 42.91], [-1.78, 3.69, 43.1], [-1.78, 3.69, 40.91], [-3.59, 2.73, 40.93], [-3.6, 2.74, 38.82], [-1.78, 3.69, 38.79], [-1.78, 3.68, 36.67], [-3.6, 2.74, 36.72], [-3.59, 2.72, 34.6], [-1.79, 3.7, 34.57], [-1.82, 3.69, 32.56], [-3.62, 2.76, 32.48], [-6.45, 3.69, 42.91], [-4.63, 4.64, 43.1], [-4.63, 4.64, 40.91], [-6.45, 3.69, 40.93], [-6.45, 3.69, 38.82], [-4.63, 4.64, 38.79], [-4.64, 4.67, 36.68], [-6.44, 3.69, 36.73], [-6.45, 3.69, 34.63], [-4.62, 4.64, 34.58], [-4.64, 4.69, 32.6], [-6.45, 3.71, 32.48], [0.03, 4.64, 42.91], [-7.48, 5.6, 43.1], [-7.48, 5.6, 40.91], [0.03, 4.64, 40.93], [0.03, 4.65, 38.82], [-7.48, 5.6, 38.79], [-7.48, 5.59, 36.67], [0.03, 4.65, 36.71], [0.04, 4.62, 34.6], [-7.49, 5.61, 34.57], [-7.47, 5.59, 32.6], [0.04, 4.63, 32.38]], "largest_force_eV_per_A": 0.07}, "notes_on_the_results": {"warnings": ["The Fermi level has reached r²SCAN's own conduction band, whose carriers hold it back, so the barriers are less sure. The edges are read just behind the relaxed atoms."]}, "run_times": ["structure search with the learned potential PET-MAD and D3 (178 atoms): 143 s on 16 vCPUs (Intel Xeon).", "r²SCAN+rVV10 potentials and edges of a bulk crystal in our DFT code (5 atoms): 4 s on 16 vCPUs (AMD EPYC).", "HSE06 band edges of a bulk crystal in our DFT code (5 atoms): 7 s on 16 vCPUs (AMD EPYC).", "r²SCAN+rVV10 relaxation of a slab in our DFT code, 3 runs (70 to 178 atoms): 82 to 554 s each on 16 vCPUs (AMD EPYC).", "r²SCAN+rVV10 single point of a slab in our DFT code (178 atoms): 198 s on 60 vCPUs (AMD EPYC).", "r²SCAN+rVV10 single point of a slab in our DFT code, 2 runs (70 to 108 atoms): 97 to 113 s each on 16 vCPUs (AMD EPYC, Intel Xeon)."]}